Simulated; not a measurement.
{"material": "Pm-3m PbTiO₃(110) on Fdd2 Sr₃P₄(010)", "family": "junctions of semiconductors and insulators", "design": {"substrate": "Sr3P4", "film": "PbTiO3 Pm-3m", "fit": 1}, "method": "One abrupt interface between two stoichiometric slabs in vacuum, at 0 K, with the film strained to the substrate. Indices are on the axes of each space group's standard setting. Each crystal was relaxed beforehand in r²SCAN+rVV10 in VASP. The learned potential PET-MAD ranked its faces and endings, and with D3 chose the arrangement, and but for magnetic metals and some other magnets set the film's thinning and inner displacements and each slab's far face, which DFT holds as they are. r²SCAN+rVV10 in our DFT code (PAW, 480 eV, dipole correction) relaxed up to 6 Å on each side of the interface, and the same atoms of each slab alone, for up to three pairs of endings. The values are those of the pair with the highest work of separation less the cost of its two cuts, which is the potential's less what the bare slabs gain in DFT. Band edges are those of the unstrained bulk crystals in HSE06, plus any spin–orbit shift, lined up by the atoms' potentials in each slab's middle, and followed to the interface along any field there. The spin–orbit shifts of PbTiO₃ are HSE06's own, on that build. They're how far the whole zone's edges move, against the mean potential, when the coupling is turned on. The spin–orbit shifts of Sr₃P₄ are from r²SCAN in VASP. A bare slab's levels follow its field only until a band edge reaches the Fermi level, but the dipole follows it all the way, as the joined cell's levels do.", "check_against_measurements": {"summary": "The valence offsets were compared with published measurements on 103 pairs, whatever face was measured, and the conduction offsets on 40, many of them derived from measured gaps. They were 0.91 and 0.93 eV off (root mean square). Half of the valence offsets were within 0.38 eV, but 19 missed by over 1 eV, and the worst by 3.9 eV. Sorted afterwards, those with a face that is said to be made neutral by a partly filled plane, or with a warning of a field, did no better than predicting no change, and those with a gap of over 6 eV were about 1.2 eV off. The work and the dipole are unchecked. About a fifth of the library was added after this comparison: most of its magnets, ordered alloys and semimetals, every crystal of over 24 atoms, and those with Pr, Nd or a noble gas.", "properties": {"valence offset": {"bar": "missed, with a mean error in a change of 0.92 eV, against a bar of 0.35 and 1.76 for predicting no change", "least_change_taken_as_resolved": "0.95 eV"}, "conduction offset": {"bar": "missed, with a mean error in a change of 0.70 eV, against a bar of 0.35 and 1.42 for predicting no change", "least_change_taken_as_resolved": "0.95 eV"}}}, "known_limit": "Our DFT code often warns that a k-mesh, which is shifted off Γ, lacks the crystal's symmetry. For 107 bulk crystals with that warning, the HSE06 gaps were within 0.1 eV of VASP's. Its effect on the slabs is untested.", "warnings": ["Nothing tests how far the two crystals would react in time, or whether this interface could be grown. Other faces, endings or oxygen contents can give very different values."], "caution": "Some of these results are doubtful; see the notes after them.", "substrate": {"formula": "Sr3P4", "space_group": "Fdd2", "lattice_lengths_A": [14.271, 17.356, 5.837], "face": "(010)", "cells_in_the_ending": 1, "outer_planes_before_relaxing": "SrP, SrP₂ at 1.4 Å, SrP at 2.8 Å", "on_the_relaxed_bare_face": "each element's outermost atom lies at a depth of 0.0 Å for Sr and 0.0 Å for P", "hse06_gap_eV": 1.5, "r2scan_rvv10_gap_without_spin_orbit_coupling_eV": 1.08, "spin_orbit_coupling_included": true, "bare_ionisation_energy_eV": 3.76, "bare_electron_affinity_eV": 2.26}, "film": {"formula": "PbTiO3", "space_group": "Pm-3m", "lattice_lengths_A": [3.93, 3.93, 3.93], "face": "(110)", "cells_in_the_ending": 1, "outer_planes_before_relaxing": "O, PbTiO at 1.4 Å, O₂ at 2.8 Å (the cut goes through a plane of O₂, and leaves it partly filled, with O)", "on_the_relaxed_bare_face": "each element's outermost atom lies at a depth of 0.0 Å for Pb, 0.5 Å for O and 1.9 Å for Ti", "note": "The lattice lengths are the unstrained crystal's, and the bare levels the strained film's.", "hse06_gap_eV": 2.69, "r2scan_rvv10_gap_without_spin_orbit_coupling_eV": 1.91, "spin_orbit_coupling_included": true, "bare_ionisation_energy_eV": null, "bare_electron_affinity_eV": null}, "fit": "4 cells of PbTiO₃(110) on 2 of Sr₃P₄(010), with [001] along [101], in 83.3 Å² and 224 atoms; the film is strained by +0.3% and −4.9% in the plane and +3.5% along its normal", "values": {"valence_offset_eV": null, "conduction_offset_eV": null, "work_of_separation_J_per_m2": null, "shortest_distance_across_A": 2.31, "interface_dipole_eV": null, "alignment": null}, "standard_errors": {"valence_offset_eV": null, "conduction_offset_eV": null, "interface_dipole_eV": null}, "definitions": {"valence_offset_eV": "The film's valence edge less the substrate's.", "conduction_offset_eV": "The film's conduction edge less the substrate's.", "work_of_separation_J_per_m2": "The energy to part the interface into two relaxed slabs, with the film still strained.", "shortest_distance_across_A": "The shortest distance between an atom of the substrate and one of the film.", "interface_dipole_eV": "How far joining raises the film's levels against the substrate's, from where a common vacuum level puts them.", "standard_errors": "Rough allowances for tied endings, a field in a slab, charge in r²SCAN's bands or a semimetal's gap on the k-mesh. They aren't statistical, and leave out the method's own error."}, "search": ["Sr₃P₄ ends, before relaxing and in one cell of its face, in SrP, SrP₂ at 1.4 Å, SrP at 2.8 Å", "PbTiO₃ ends, before relaxing and in one cell of its face, in O, PbTiO at 1.4 Å, O₂ at 2.8 Å (the cut goes through a plane of O₂, and leaves it partly filled, with O)"], "other_endings": [], "bonding": "shortest distance across 2.31 Å (O–Sr, the film's atom first); contacts within 1.17 times their covalent radii and 0.7 Å of both atoms' shortest: O–Sr 4.8 per nm² at 2.31–2.50 Å, Pb–P 2.4 per nm² at 2.86–2.95 Å, Pb–Sr 1.2 per nm² at 3.56 Å", "structure": {"cell_A": [[2.919, 7.136, 0.0], [-8.756, 7.136, 0.0], [0.0, 0.0, 60.48]], "symbols": "Sr P P Sr P P Sr Sr P P Sr P P Sr Sr P P Sr P P Sr Sr P P Sr P P Sr Sr P P Sr P P Sr Sr P P Sr P P Sr Sr P P Sr P P Sr Sr P P Sr P P Sr Sr P P Sr P P Sr Sr P P Sr P P Sr Sr P P Sr P P Sr Sr P P Sr P P Sr O Pb Ti O O O Pb Ti O O O Pb Ti O O O Pb Ti O O O Pb Ti O O O Pb Ti O O O Pb Ti O O O Pb Ti O O O Pb Ti O O O Pb Ti O O O Pb Ti O O O Pb Ti O O O Pb Ti O O O Pb Ti O O O Pb Ti O O O Pb Ti O O O Pb Ti O O O Pb Ti O O O Pb Ti O O O Pb Ti O O O Pb Ti O O O Pb Ti O O O Pb Ti O O O Pb Ti O O O Pb Ti O O O Pb Ti O O O Pb Ti O O O Pb Ti O O", "substrate_atoms": 84, "positions_from_the_learned_potential_A": [[-0.11, 0.2, 7.36], [-5.95, 8.42, 7.34], [-7.28, 9.61, 8.65], [-4.4, 10.61, 8.84], [1.49, 4.75, 8.55], [-5.9, 12.97, 9.99], [-0.03, 7.07, 10.1], [-7.28, 10.68, 11.58], [-4.42, 9.38, 11.68], [-5.85, 8.29, 13.0], [-2.94, 7.14, 13.02], [-0.01, 5.98, 13.04], [1.4, 4.88, 14.35], [-1.45, 3.6, 14.43], [-5.83, 7.17, 15.94], [-0.06, 1.31, 16.02], [-4.39, 9.55, 17.34], [1.44, 3.57, 17.36], [-1.47, 4.72, 17.38], [-0.06, 5.83, 18.69], [-5.83, 14.24, 18.77], [-4.37, 10.67, 20.28], [-7.35, 9.39, 20.36], [-0.01, 1.15, 21.67], [-5.86, 7.14, 21.69], [-5.85, 13.12, 21.71], [-1.51, 4.88, 23.03], [1.47, 3.6, 23.11], [0.01, 0.03, 24.62], [-5.89, 8.44, 24.7], [-7.31, 9.55, 26.01], [-4.4, 10.7, 26.03], [1.45, 4.72, 26.05], [-5.88, 12.93, 27.38], [0.09, 7.13, 27.48], [1.37, 3.58, 28.95], [-4.44, 9.34, 28.98], [-5.88, 8.35, 30.35], [-2.88, 7.06, 30.25], [-0.02, 6.01, 30.34], [1.33, 4.95, 31.77], [-1.83, 3.68, 32.09], [-3.03, 7.34, 7.36], [-0.11, 8.42, 7.34], [-1.44, 9.61, 8.65], [-1.49, 3.48, 8.84], [-4.35, 4.75, 8.55], [-2.98, 5.84, 9.99], [-5.87, 7.07, 10.1], [-1.44, 10.68, 11.58], [-1.51, 2.25, 11.68], [-0.01, 8.29, 13.0], [2.9, 7.14, 13.02], [-5.85, 5.98, 13.04], [-4.43, 4.88, 14.35], [-4.37, 10.74, 14.43], [0.01, 7.17, 15.94], [-2.97, 8.44, 16.02], [-1.47, 2.42, 17.34], [-1.48, 10.7, 17.36], [-4.39, 11.85, 17.38], [-5.89, 5.83, 18.69], [-2.91, 7.1, 18.77], [-1.45, 3.54, 20.28], [-1.51, 9.39, 20.36], [-2.93, 8.29, 21.67], [-0.02, 7.14, 21.69], [-2.93, 5.98, 21.71], [-4.43, 12.01, 23.03], [-4.37, 3.6, 23.11], [-2.91, 7.17, 24.62], [-0.06, 8.44, 24.7], [-1.47, 9.55, 26.01], [-1.48, 3.57, 26.03], [-4.39, 4.72, 26.05], [-2.97, 5.81, 27.37], [-5.88, 7.08, 27.41], [-1.44, 10.65, 28.96], [-1.5, 2.33, 29.16], [-0.05, 8.26, 30.34], [-0.02, 0.3, 30.92], [-5.95, 6.11, 30.3], [-4.63, 5.05, 31.75], [-4.57, 10.97, 31.5], [-0.91, 5.33, 53.14], [-4.13, 8.6, 52.05], [-2.25, 5.91, 52.1], [-1.98, 7.81, 52.44], [-3.99, 6.44, 50.99], [-1.41, 5.62, 50.56], [-1.64, 7.75, 49.09], [-4.98, 6.86, 49.22], [-4.32, 8.65, 49.45], [-1.18, 5.52, 47.94], [-3.7, 6.43, 47.95], [-4.33, 8.63, 46.18], [-2.48, 5.95, 46.31], [-1.72, 7.76, 46.56], [-3.74, 6.41, 45.06], [-1.14, 5.54, 45.07], [-1.78, 7.74, 43.3], [-5.03, 6.85, 43.43], [-4.27, 8.65, 43.69], [-1.18, 5.52, 42.19], [-3.7, 6.43, 42.2], [-4.33, 8.63, 40.43], [-2.48, 5.95, 40.55], [-1.72, 7.76, 40.81], [-3.74, 6.39, 39.27], [-1.16, 5.49, 39.29], [-1.79, 7.74, 37.57], [-5.01, 6.85, 37.63], [-4.3, 8.64, 37.95], [-1.26, 5.52, 36.43], [-3.78, 6.39, 36.41], [-4.76, 7.89, 33.09], [-2.32, 6.0, 34.96], [-1.86, 7.84, 35.03], [-1.35, 5.56, 33.56], [0.55, 8.9, 53.14], [-5.59, 5.04, 52.05], [-0.79, 9.48, 52.1], [-3.44, 4.24, 52.44], [-2.53, 10.01, 50.99], [0.04, 9.19, 50.56], [-3.1, 4.19, 49.09], [-3.52, 10.42, 49.22], [-5.78, 5.08, 49.45], [0.28, 9.09, 47.94], [-2.24, 10.0, 47.95], [-5.79, 5.06, 46.18], [-1.02, 9.52, 46.31], [-3.18, 4.19, 46.56], [-2.28, 9.98, 45.06], [0.32, 9.1, 45.07], [-3.24, 4.17, 43.3], [-3.57, 10.41, 43.43], [-5.73, 5.08, 43.69], [0.28, 9.09, 42.19], [-2.24, 10.0, 42.2], [-5.79, 5.06, 40.43], [-1.02, 9.52, 40.55], [-3.18, 4.19, 40.81], [-2.29, 9.98, 39.29], [0.32, 9.13, 39.29], [-3.17, 4.23, 37.66], [-3.47, 10.4, 37.73], [-5.81, 5.09, 37.94], [0.26, 9.15, 36.44], [-2.24, 10.01, 36.5], [-5.61, 5.07, 34.42], [-0.83, 9.47, 35.0], [-3.35, 4.26, 34.88], [0.18, 9.09, 33.6], [-6.02, 7.11, 53.14], [-0.48, 3.25, 52.05], [-7.36, 7.7, 52.1], [-7.09, 9.6, 52.44], [-0.34, 1.09, 50.99], [-6.52, 7.41, 50.56], [-6.75, 9.54, 49.09], [-1.33, 1.5, 49.22], [-0.67, 3.3, 49.45], [-6.29, 7.31, 47.94], [-0.05, 1.08, 47.95], [-0.68, 3.28, 46.18], [-7.59, 7.74, 46.31], [-6.83, 9.54, 46.56], [-0.09, 1.06, 45.06], [-6.25, 7.32, 45.07], [-6.88, 9.52, 43.3], [-1.39, 1.49, 43.43], [-0.62, 3.3, 43.69], [-6.29, 7.31, 42.19], [-0.05, 1.08, 42.2], [-0.68, 3.28, 40.43], [-7.59, 7.74, 40.55], [-6.83, 9.54, 40.81], [-0.09, 1.06, 39.22], [-6.27, 7.33, 39.32], [-6.74, 9.43, 37.65], [-1.32, 1.45, 37.7], [-0.63, 3.29, 37.74], [-6.4, 7.32, 36.51], [-0.16, 1.03, 36.29], [-0.42, 3.26, 35.17], [-7.64, 7.7, 34.71], [-6.98, 9.56, 35.0], [0.11, 0.94, 33.3], [-4.56, 10.68, 53.14], [0.98, 6.82, 52.05], [-5.9, 11.26, 52.1], [-5.63, 13.16, 52.44], [1.12, 4.66, 50.99], [-5.06, 10.97, 50.56], [-5.29, 13.11, 49.09], [0.13, 5.07, 49.22], [0.79, 6.87, 49.45], [-4.83, 10.87, 47.94], [1.41, 4.64, 47.95], [0.78, 6.84, 46.18], [-6.13, 11.31, 46.31], [-5.37, 13.11, 46.56], [1.37, 4.63, 45.06], [-4.79, 10.89, 45.07], [-5.42, 13.09, 43.3], [0.07, 5.06, 43.43], [0.83, 6.87, 43.69], [-4.83, 10.87, 42.19], [1.41, 4.64, 42.2], [0.78, 6.84, 40.43], [-6.13, 11.31, 40.55], [-5.37, 13.11, 40.81], [1.36, 4.62, 39.23], [-4.81, 10.87, 39.35], [-5.26, 13.13, 37.52], [0.2, 5.09, 37.7], [0.78, 6.88, 37.9], [-4.93, 10.84, 36.57], [1.28, 4.66, 36.27], [0.84, 6.73, 33.95], [-5.82, 11.11, 35.01], [-5.32, 12.98, 34.91], [-4.75, 10.49, 33.75]], "relaxed_positions_A": [[-0.11, 0.2, 7.36], [-5.95, 8.42, 7.34], [-7.28, 9.61, 8.65], [-4.4, 10.61, 8.84], [1.49, 4.75, 8.55], [-5.9, 12.97, 9.99], [-0.03, 7.07, 10.1], [-7.28, 10.68, 11.58], [-4.42, 9.38, 11.68], [-5.85, 8.29, 13.0], [-2.94, 7.14, 13.02], [-0.01, 5.98, 13.04], [1.4, 4.88, 14.35], [-1.45, 3.6, 14.43], [-5.83, 7.17, 15.94], [-0.06, 1.31, 16.02], [-4.39, 9.55, 17.34], [1.44, 3.57, 17.36], [-1.47, 4.72, 17.38], [-0.06, 5.83, 18.69], [-5.83, 14.24, 18.77], [-4.37, 10.67, 20.28], [-7.35, 9.39, 20.36], [-0.01, 1.15, 21.67], [-5.86, 7.14, 21.69], [-5.85, 13.12, 21.71], [-1.51, 4.88, 23.03], [1.47, 3.6, 23.11], [0.01, 0.03, 24.62], [-5.89, 8.44, 24.7], [-7.31, 9.55, 26.01], [-4.4, 10.7, 26.03], [1.45, 4.72, 26.05], [-5.87, 12.96, 27.36], [0.09, 7.14, 27.48], [1.4, 3.59, 28.95], [-4.43, 9.37, 29.0], [-5.86, 8.35, 30.35], [-2.89, 7.07, 30.27], [-0.01, 5.99, 30.35], [1.37, 4.94, 31.77], [-1.81, 3.65, 32.05], [-3.03, 7.34, 7.36], [-0.11, 8.42, 7.34], [-1.44, 9.61, 8.65], [-1.49, 3.48, 8.84], [-4.35, 4.75, 8.55], [-2.98, 5.84, 9.99], [-5.87, 7.07, 10.1], [-1.44, 10.68, 11.58], [-1.51, 2.25, 11.68], [-0.01, 8.29, 13.0], [2.9, 7.14, 13.02], [-5.85, 5.98, 13.04], [-4.43, 4.88, 14.35], [-4.37, 10.74, 14.43], [0.01, 7.17, 15.94], [-2.97, 8.44, 16.02], [-1.47, 2.42, 17.34], [-1.48, 10.7, 17.36], [-4.39, 11.85, 17.38], [-5.89, 5.83, 18.69], [-2.91, 7.1, 18.77], [-1.45, 3.54, 20.28], [-1.51, 9.39, 20.36], [-2.93, 8.29, 21.67], [-0.02, 7.14, 21.69], [-2.93, 5.98, 21.71], [-4.43, 12.01, 23.03], [-4.37, 3.6, 23.11], [-2.91, 7.17, 24.62], [-0.06, 8.44, 24.7], [-1.47, 9.55, 26.01], [-1.48, 3.57, 26.03], [-4.39, 4.72, 26.05], [-2.97, 5.83, 27.37], [-5.88, 7.1, 27.42], [-1.43, 10.68, 28.95], [-1.51, 2.35, 29.17], [-0.05, 8.25, 30.35], [-0.01, 0.28, 30.89], [-5.9, 6.07, 30.29], [-4.62, 5.04, 31.78], [-4.53, 10.96, 31.53], [-0.92, 5.32, 53.14], [-4.14, 8.6, 52.04], [-2.26, 5.91, 52.09], [-1.99, 7.81, 52.43], [-4.0, 6.44, 50.98], [-1.42, 5.62, 50.56], [-1.65, 7.75, 49.09], [-4.99, 6.85, 49.22], [-4.33, 8.64, 49.45], [-1.19, 5.52, 47.93], [-3.71, 6.42, 47.94], [-4.34, 8.62, 46.17], [-2.49, 5.95, 46.3], [-1.73, 7.76, 46.56], [-3.74, 6.41, 45.06], [-1.15, 5.53, 45.07], [-1.79, 7.73, 43.3], [-5.04, 6.84, 43.42], [-4.28, 8.65, 43.68], [-1.19, 5.52, 42.18], [-3.71, 6.42, 42.19], [-4.34, 8.62, 40.42], [-2.49, 5.95, 40.55], [-1.73, 7.76, 40.8], [-3.75, 6.38, 39.25], [-1.17, 5.49, 39.28], [-1.81, 7.74, 37.55], [-5.04, 6.85, 37.61], [-4.31, 8.63, 37.92], [-1.3, 5.47, 36.42], [-3.82, 6.38, 36.37], [-4.9, 7.82, 33.12], [-2.34, 6.0, 34.94], [-1.84, 7.82, 35.05], [-1.37, 5.54, 33.54], [0.54, 8.89, 53.14], [-5.6, 5.03, 52.04], [-0.8, 9.47, 52.09], [-3.45, 4.24, 52.43], [-2.54, 10.0, 50.98], [0.03, 9.18, 50.56], [-3.11, 4.18, 49.09], [-3.53, 10.42, 49.22], [-5.79, 5.08, 49.45], [0.27, 9.08, 47.93], [-2.25, 9.99, 47.94], [-5.8, 5.05, 46.17], [-1.03, 9.52, 46.3], [-3.19, 4.19, 46.56], [-2.29, 9.98, 45.06], [0.31, 9.1, 45.07], [-3.25, 4.16, 43.3], [-3.58, 10.41, 43.42], [-5.74, 5.08, 43.68], [0.27, 9.08, 42.18], [-2.25, 9.99, 42.19], [-5.8, 5.05, 40.42], [-1.03, 9.52, 40.55], [-3.19, 4.19, 40.8], [-2.3, 9.97, 39.27], [0.31, 9.12, 39.28], [-3.19, 4.22, 37.64], [-3.49, 10.39, 37.71], [-5.83, 5.09, 37.93], [0.25, 9.18, 36.43], [-2.27, 10.03, 36.46], [-5.64, 5.01, 34.54], [-0.83, 9.47, 34.96], [-3.36, 4.24, 34.87], [0.23, 9.08, 33.6], [-6.03, 7.11, 53.14], [-0.49, 3.25, 52.04], [-7.37, 7.69, 52.09], [-7.1, 9.59, 52.43], [-0.35, 1.08, 50.98], [-6.53, 7.4, 50.56], [-6.76, 9.53, 49.09], [-1.34, 1.5, 49.22], [-0.68, 3.29, 49.45], [-6.3, 7.3, 47.93], [-0.06, 1.07, 47.94], [-0.69, 3.27, 46.17], [-7.6, 7.73, 46.3], [-6.84, 9.54, 46.56], [-0.1, 1.06, 45.06], [-6.26, 7.32, 45.07], [-6.89, 9.51, 43.3], [-1.4, 1.49, 43.42], [-0.63, 3.3, 43.68], [-6.3, 7.3, 42.18], [-0.06, 1.07, 42.19], [-0.69, 3.27, 40.42], [-7.6, 7.73, 40.55], [-6.84, 9.54, 40.8], [-0.1, 1.04, 39.21], [-6.29, 7.34, 39.3], [-6.78, 9.43, 37.64], [-1.35, 1.46, 37.7], [-0.63, 3.28, 37.77], [-6.41, 7.29, 36.47], [-0.15, 1.05, 36.28], [-0.44, 3.25, 35.1], [-7.69, 7.68, 34.71], [-6.97, 9.54, 34.95], [0.09, 0.95, 33.29], [-4.57, 10.68, 53.14], [0.97, 6.82, 52.04], [-5.91, 11.26, 52.09], [-5.64, 13.16, 52.43], [1.11, 4.65, 50.98], [-5.07, 10.97, 50.56], [-5.3, 13.1, 49.09], [0.12, 5.07, 49.22], [0.78, 6.86, 49.45], [-4.84, 10.87, 47.93], [1.4, 4.64, 47.94], [0.77, 6.84, 46.17], [-6.14, 11.3, 46.3], [-5.38, 13.11, 46.56], [1.36, 4.62, 45.06], [-4.8, 10.88, 45.07], [-5.43, 13.08, 43.3], [0.06, 5.06, 43.42], [0.82, 6.86, 43.68], [-4.84, 10.87, 42.18], [1.4, 4.64, 42.19], [0.77, 6.84, 40.42], [-6.14, 11.3, 40.55], [-5.38, 13.11, 40.8], [1.36, 4.62, 39.21], [-4.82, 10.86, 39.34], [-5.29, 13.12, 37.54], [0.17, 5.08, 37.68], [0.76, 6.87, 37.85], [-4.95, 10.86, 36.56], [1.26, 4.64, 36.25], [0.83, 6.71, 33.96], [-5.84, 11.08, 34.98], [-5.37, 12.98, 34.85], [-4.69, 10.48, 33.79]], "largest_force_eV_per_A": 0.035}, "notes_on_the_results": {"warnings": ["The slab of PbTiO₃ carries a field. The values are less sure for that.", "Alone, the slab of PbTiO₃ has states deep in its gap, as a face that isn't fully reconstructed does. Its bare levels, the dipole and the work may therefore be far from a real surface's, and so may the line-up where the crystals hardly bond.", "The joined cell has next to no gap in r²SCAN, so the offsets depend on how the states there are filled.", "The joined cell has rearranged, moving an atom of O in PbTiO₃ by 2.5 Å, and another search could end elsewhere.", "The crystals have begun to react or mix, and the values include that. These atoms have lost at least half of their shortest bonds to their own crystal, and are bonded to the other: 1 Pb of PbTiO₃ (from O to P).", "Alone, the slab of PbTiO₃ has rearranged, moving an atom of O by 2.5 Å, much as in the joined cell. Its bare levels are that slab's, and the work is measured against it.", "In the joined cell, through much of the slab of PbTiO₃, some distances between neighbours have changed by about 0.4 Å beyond any strain, so it may no longer have the structure that is named.", "The comparison with measurements had no search of the whole zone, and took every spin–orbit shift from r²SCAN, so it doesn't test how the edges of PbTiO₃ are found here."], "why_null": "Values of bare_ionisation_energy_eV, bare_electron_affinity_eV, valence_offset_eV, conduction_offset_eV, interface_dipole_eV, alignment and work_of_separation_J_per_m2 that aren't known to be sound are left out."}, "run_times": ["structure search with the learned potential PET-MAD and D3 (224 atoms): 658 s on 16 vCPUs (AMD EPYC).", "r²SCAN+rVV10 potentials and edges of a bulk crystal in our DFT code, 2 runs (5 to 14 atoms): 7 to 8 s each on 16 vCPUs (AMD EPYC).", "HSE06 band edges of a bulk crystal in our DFT code, 2 runs (5 to 14 atoms): 5 to 17 s each on 16 vCPUs (AMD EPYC).", "r²SCAN+rVV10 relaxation of a slab in our DFT code, 3 runs (84 to 224 atoms): 46 to 1,025 s each on 16 vCPUs (AMD EPYC, Intel Xeon).", "r²SCAN+rVV10 single point of a slab in our DFT code, 3 runs (84 to 224 atoms): 89 to 471 s each on 16 vCPUs (Intel Xeon).", "HSE06 band edges of Sr₃P₄, at listed points and over the zone, in our DFT code (14 atoms): 28 s on 16 vCPUs (AMD EPYC).", "HSE06 band edges of PbTiO₃, at listed points and over the zone, in our DFT code (5 atoms): 7 s on 16 vCPUs (AMD EPYC).", "HSE06 band edges of PbTiO₃ over the zone, without and with spin–orbit coupling, each started from r²SCAN, in our DFT code (5 atoms): 71 s on 16 vCPUs (Intel Xeon)."]}